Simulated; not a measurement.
{"material": "I4/mmm WSi₂(001) on Fd-3m ZnAl₂O₄(110)", "family": "metals on semiconductors and insulators", "design": {"substrate": "ZnAl2O4", "film": "WSi2", "fit": 1}, "method": "One abrupt interface between two stoichiometric slabs in vacuum, at 0 K, with the film strained to the substrate. Indices are on the axes of each space group's standard setting. Each crystal was relaxed beforehand in r²SCAN+rVV10 in VASP. The learned potential PET-MAD ranked its faces and endings, and with D3 chose the arrangement, and but for magnetic metals and some other magnets set the film's thinning and inner displacements and each slab's far face, which DFT holds as they are. r²SCAN+rVV10 in our DFT code (PAW, 480 eV, dipole correction) relaxed up to 6 Å on each side of the interface, and the same atoms of each slab alone, for up to three pairs of endings. The values are those of the pair with the highest work of separation less the cost of its two cuts, which is the potential's less what the bare slabs gain in DFT. Band edges are those of the unstrained bulk crystals in HSE06, plus any spin–orbit shift from r²SCAN in VASP, lined up by the atoms' potentials in each slab's middle, and followed to the interface along any field there.", "check_against_measurements": {"summary": "The barriers were compared with published measurements on 249 pairs, whatever face was measured and with a pair's two barriers related by its measured gap, and were 0.45 eV off for electrons and 0.53 for holes (root mean square), with the largest misses on wide gaps. Their differences between two substrates under one metal beat predicting none, though for electrons only narrowly without the gaps of over 5 eV, but those between two metals on one substrate didn't: they were 0.44 eV off against 0.38, though 70% of those measured at 0.2 eV or more had the right sign. The works were compared with those of 62 pairs, mostly from liquid drops on ceramics or glass and then raised by 28% (the median by which the solid metals' calculated surface energies exceed their liquids' measured surface tensions), and were 0.76 J/m² too high on average, most of all on nitrides, SiC and diamond, and their differences were worse than predicting none (1.04 against 0.54 J/m²). The dipole is unchecked. Where two metals' barriers were calculated to differ by 0.65 eV or more, the measured difference was typically a third of that, so a ranking of metals is the calculation's, and may not hold in real contacts. The 25 electron barriers that were calculated at 0.6 eV or less, with 1.5 eV or more for holes, were 0.5 eV too low on average. About a fifth of the library was added after this comparison: most of its magnets, ordered alloys and semimetals, every crystal of over 24 atoms, and those with Pr, Nd or a noble gas. Eleven electron barriers with those metals, seven of them Cr's, were then 0.77 eV off, or 0.43 without Cr on BN, which was 2.2 eV too low. Three more were stopped unfinished.", "properties": {"electron barrier": {"bar": "missed, with an error in a change of substrate of 0.63 eV, against a bar of 0.40 and 1.31 for predicting no change", "least_change_taken_as_resolved": "0.65 eV"}, "hole barrier": {"bar": "missed, with an error in a change of substrate of 0.80 eV, against a bar of 0.40 and 1.71 for predicting no change", "least_change_taken_as_resolved": "0.8 eV"}}, "failed": {"a barrier's change between two metals on one substrate": "an error of 0.44 eV, against a bar of 0.40 and 0.38 for predicting no change", "work of separation": "an error in a change of 1.04 J/m², against a bar of 0.45 and 0.54 for predicting no change"}}, "known_limit": "Against measurements of liquid metals on crystals with a gap, this method's works of separation did worse than predicting no change. They are those of ideal, clean faces, and can be many times the measured ones, above all on diamond, SiC and nitrides. Our DFT code often warns that a k-mesh, which is shifted off Γ, lacks the crystal's symmetry. For 107 bulk crystals with that warning, the HSE06 gaps were within 0.1 eV of VASP's. Its effect on the slabs is untested.", "warnings": ["Nothing tests how far the two crystals would react in time, or whether this interface could be grown. Other faces, endings or oxygen contents can give very different values."], "caution": "Some of these results are doubtful; see the notes after them.", "substrate": {"formula": "ZnAl2O4", "space_group": "Fd-3m", "lattice_lengths_A": [8.061, 8.061, 8.061], "face": "(110)", "cells_in_the_ending": 1, "outer_planes_before_relaxing": "AlO, O at 0.3 Å, Zn₂Al₂O₄ at 1.6 Å, Al₂O₂ at 2.9 Å (the cut goes through a plane of Al₂O₂, and leaves it partly filled, with AlO)", "on_the_relaxed_bare_face": "each element's outermost atom lies at a depth of 0.0 Å for O, 0.5 Å for Al and 1.3 Å for Zn", "hse06_gap_eV": 6.04, "r2scan_rvv10_gap_without_spin_orbit_coupling_eV": 4.76, "spin_orbit_coupling_included": true, "bare_ionisation_energy_eV": 8.56, "bare_electron_affinity_eV": 2.52}, "film": {"formula": "WSi2", "space_group": "I4/mmm", "lattice_lengths_A": [3.204, 3.204, 7.795], "face": "(001)", "cells_in_the_ending": 1, "outer_planes_before_relaxing": "Si, W at 1.3 Å, Si at 2.6 Å", "on_the_relaxed_bare_face": "each element's outermost atom lies at a depth of 0.0 Å for Si and 1.3 Å for W", "note": "The lattice lengths are the unstrained crystal's, and the bare levels the strained film's.", "bare_work_function_eV": 4.63}, "fit": "9 cells of WSi₂(001) on 2 of ZnAl₂O₄(110), with [1-30] along [1-1-2], in 91.9 Å² and 277 atoms; the film is strained by +2.7% and −3.1% in the plane and +0.2% along its normal", "values": {"electron_barrier_eV": 2.1, "hole_barrier_eV": 3.94, "work_of_separation_J_per_m2": 1.8, "shortest_distance_across_A": 1.66, "interface_dipole_eV": 0.0}, "standard_errors": {}, "definitions": {"electron_barrier_eV": "The substrate's conduction edge less the Fermi level.", "hole_barrier_eV": "The Fermi level less the substrate's valence edge.", "work_of_separation_J_per_m2": "The energy to part the interface into two relaxed slabs, with the film still strained.", "shortest_distance_across_A": "The shortest distance between an atom of the substrate and one of the film.", "interface_dipole_eV": "How far joining raises the film's levels against the substrate's, from where a common vacuum level puts them."}, "search": ["the learned potential PET-MAD, with D3's dispersion, relaxed 32 placings, and has a work of separation of 1.79 J/m² for this one", "ZnAl₂O₄ ends, before relaxing and in one cell of its face, in AlO, O at 0.3 Å, Zn₂Al₂O₄ at 1.6 Å, Al₂O₂ at 2.9 Å (the cut goes through a plane of Al₂O₂, and leaves it partly filled, with AlO)", "WSi₂ ends, before relaxing and in one cell of its face, in Si, W at 1.3 Å, Si at 2.6 Å"], "other_endings": [], "bonding": "shortest distance across 1.66 Å (Si–O, the film's atom first); contacts within 1.17 times their covalent radii and 0.7 Å of both atoms' shortest: Si–O 4.4 per nm² at 1.66–1.74 Å, Si–Al 2.2 per nm² at 2.58–2.68 Å, Si–Zn 2.2 per nm² at 2.60–2.62 Å, W–Al 2.2 per nm² at 2.88–2.92 Å", "structure": {"cell_A": [[5.7, 8.061, 0.0], [-5.7, 8.061, 0.0], [0.0, 0.0, 46.08]], "symbols": "O Al O Zn Zn Al Al O O O O O O Al Al O O Zn Zn Al Al O O O O O O Al Al O O Zn Zn Al Al O O O O O O Al Al O O Zn Zn Al Al O O O O O O Al Al O O Zn Zn Al Al O O O O O O Al Al O O Zn Zn Al Al O O O O O O Al Al O O Zn Zn Al Al O O O O O Al O O Al O Zn Zn Al Al O O O O O O Al Al O O Zn Zn Al Al O O O O O O Al Al O O Zn Zn Al Al O O O O O O Al Al O O Zn Zn Al Al O O O O O O Al Al O O Zn Zn Al Al O O O O O O Al Al O O Zn Zn Al Al O O O O O O Al Al O O Zn Zn Al Al O O O O O Al O Si W Si Si W Si Si W Si Si W Si Si W Si Si W Si Si W Si Si W Si Si W Si Si W Si Si W Si Si W Si Si W Si Si W Si Si W Si Si W Si Si W Si Si W Si Si W Si Si W Si Si W Si Si W Si Si W Si Si W Si Si W Si Si W Si Si W Si", "substrate_atoms": 196, "positions_from_the_learned_potential_A": [[2.87, 4.61, 7.04], [-2.85, 11.08, 7.57], [-2.85, 9.26, 7.53], [2.85, 5.99, 8.35], [-0.0, 3.91, 8.93], [-4.13, 8.94, 8.87], [-1.57, 8.94, 8.87], [-1.53, 10.89, 8.81], [4.33, 7.19, 8.8], [1.53, 2.83, 8.8], [1.37, 7.19, 8.8], [-2.85, 9.22, 10.15], [0.0, 0.92, 9.86], [0.0, 7.0, 10.0], [-2.85, 11.1, 10.27], [2.85, 4.9, 10.31], [0.0, 5.15, 10.31], [-0.0, 1.97, 11.57], [-2.85, 7.97, 11.65], [-1.44, 13.13, 11.58], [1.44, 5.07, 11.58], [1.24, 6.94, 11.58], [1.56, 3.13, 11.61], [4.46, 6.94, 11.59], [-1.56, 11.2, 11.61], [-0.0, 5.15, 12.85], [2.85, 4.92, 12.85], [-2.85, 11.08, 13.01], [0.0, 7.05, 13.01], [-0.0, 0.89, 13.17], [-2.85, 9.18, 13.17], [2.85, 6.05, 14.44], [0.0, 4.03, 14.44], [-4.28, 9.07, 14.44], [-1.42, 9.07, 14.44], [-1.59, 10.97, 14.44], [4.44, 7.17, 14.44], [1.59, 2.91, 14.44], [1.26, 7.17, 14.44], [-2.85, 9.18, 15.7], [-0.0, 0.89, 15.7], [0.0, 7.05, 15.86], [-2.85, 11.08, 15.86], [2.85, 4.92, 16.02], [-0.0, 5.15, 16.02], [-0.0, 2.02, 17.29], [-2.85, 8.06, 17.29], [-1.42, 13.1, 17.29], [1.42, 5.04, 17.29], [1.26, 6.94, 17.29], [1.59, 3.14, 17.29], [4.44, 6.94, 17.29], [-1.59, 11.2, 17.29], [-0.0, 5.15, 18.55], [2.85, 4.92, 18.55], [-2.85, 11.08, 18.71], [0.0, 7.05, 18.71], [-0.0, 0.89, 18.87], [-2.85, 9.18, 18.87], [2.85, 6.05, 20.14], [0.0, 4.03, 20.14], [-4.28, 9.07, 20.14], [-1.42, 9.07, 20.14], [-1.59, 10.97, 20.14], [4.44, 7.17, 20.14], [1.59, 2.91, 20.14], [1.26, 7.17, 20.14], [-2.85, 9.18, 21.4], [0.0, 0.89, 21.4], [0.0, 7.05, 21.56], [-2.85, 11.08, 21.56], [2.85, 4.92, 21.72], [-0.0, 5.15, 21.72], [0.01, 2.05, 22.94], [-2.85, 7.98, 22.9], [-1.41, 13.11, 22.99], [1.42, 5.04, 22.98], [1.24, 6.91, 22.98], [1.59, 3.15, 22.97], [4.46, 6.94, 23.01], [-1.57, 11.22, 22.96], [-0.02, 5.07, 24.34], [2.86, 4.93, 24.23], [-2.83, 11.12, 24.33], [-0.05, 6.95, 24.49], [0.07, 1.06, 24.64], [-2.85, 9.23, 24.42], [2.88, 6.23, 25.69], [0.07, 4.08, 26.1], [-4.14, 9.07, 25.68], [-1.51, 9.02, 25.62], [-1.53, 10.91, 25.74], [4.4, 7.36, 25.75], [1.68, 2.91, 25.83], [1.28, 7.19, 25.67], [-2.75, 9.19, 27.05], [-2.67, 11.37, 27.11], [3.53, 5.09, 27.09], [-2.83, 4.61, 7.04], [2.85, 11.08, 7.57], [2.85, 9.26, 7.53], [-2.85, 5.99, 8.35], [-0.0, 11.97, 8.93], [1.57, 8.94, 8.87], [4.13, 8.94, 8.87], [-1.53, 2.83, 8.81], [-1.37, 7.19, 8.8], [1.53, 10.89, 8.8], [-4.33, 7.19, 8.8], [2.85, 9.22, 10.15], [0.0, 8.98, 9.86], [0.0, 15.06, 10.0], [2.85, 11.1, 10.27], [-2.85, 4.9, 10.31], [0.0, 13.21, 10.31], [-0.0, 10.03, 11.57], [2.85, 7.97, 11.65], [-1.44, 5.07, 11.58], [1.44, 13.13, 11.58], [-4.46, 6.94, 11.58], [1.56, 11.2, 11.61], [-1.24, 6.94, 11.59], [-1.56, 3.14, 11.61], [0.0, 13.21, 12.85], [-2.85, 4.92, 12.85], [2.85, 11.08, 13.01], [0.0, 15.11, 13.01], [0.0, 8.95, 13.17], [2.85, 9.18, 13.17], [-2.85, 6.05, 14.44], [-0.0, 12.09, 14.44], [1.42, 9.07, 14.44], [4.28, 9.07, 14.44], [-1.59, 2.91, 14.44], [-1.26, 7.17, 14.44], [1.59, 10.97, 14.44], [-4.44, 7.17, 14.44], [2.85, 9.18, 15.7], [0.0, 8.95, 15.7], [0.0, 15.11, 15.86], [2.85, 11.08, 15.86], [-2.85, 4.92, 16.02], [0.0, 13.21, 16.02], [-0.0, 10.08, 17.29], [2.85, 8.06, 17.29], [-1.42, 5.04, 17.29], [1.42, 13.1, 17.29], [-4.44, 6.94, 17.29], [1.59, 11.2, 17.29], [-1.26, 6.94, 17.29], [-1.59, 3.14, 17.29], [0.0, 13.21, 18.55], [-2.85, 4.92, 18.55], [2.85, 11.08, 18.71], [0.0, 15.11, 18.71], [0.0, 8.95, 18.87], [2.85, 9.18, 18.87], [-2.85, 6.05, 20.14], [-0.0, 12.09, 20.14], [1.42, 9.07, 20.14], [4.28, 9.07, 20.14], [-1.59, 2.91, 20.14], [-1.26, 7.17, 20.14], [1.59, 10.97, 20.14], [-4.44, 7.17, 20.14], [2.85, 9.18, 21.4], [0.0, 8.95, 21.4], [0.0, 15.11, 21.56], [2.85, 11.08, 21.56], [-2.85, 4.92, 21.72], [0.0, 13.21, 21.72], [-0.0, 10.1, 22.94], [2.85, 7.96, 22.87], [-1.42, 5.03, 22.99], [1.42, 13.11, 23.0], [-4.45, 6.94, 23.01], [1.57, 11.21, 22.96], [-1.26, 6.91, 23.0], [-1.59, 3.14, 22.98], [0.01, 13.2, 24.37], [-2.85, 4.93, 24.26], [2.83, 11.13, 24.35], [0.03, 15.09, 24.54], [-0.04, 8.99, 24.56], [2.87, 9.21, 24.4], [-2.86, 6.12, 25.85], [0.02, 12.1, 26.03], [1.47, 8.95, 25.52], [4.24, 9.08, 25.58], [-1.63, 2.82, 25.87], [-1.34, 7.25, 25.76], [1.53, 10.85, 25.68], [-4.36, 7.31, 25.8], [2.39, 9.02, 27.07], [2.67, 10.96, 27.13], [-3.11, 4.72, 27.19], [1.2, 3.96, 39.04], [-1.02, 4.41, 37.74], [1.2, 3.96, 36.5], [-1.02, 4.41, 35.19], [1.2, 3.96, 33.9], [-1.01, 4.41, 32.62], [1.21, 3.96, 31.26], [-1.03, 4.44, 30.12], [0.94, 4.06, 28.6], [3.73, 5.75, 39.04], [1.51, 6.2, 37.74], [3.73, 5.75, 36.5], [1.51, 6.2, 35.19], [3.73, 5.75, 33.9], [1.51, 6.19, 32.59], [3.71, 5.74, 31.28], [1.51, 6.22, 30.0], [3.68, 5.65, 28.69], [-5.13, 7.54, 39.04], [4.05, 7.99, 37.74], [-5.14, 7.54, 36.5], [4.05, 7.99, 35.19], [-5.14, 7.55, 33.9], [4.04, 7.99, 32.6], [-5.13, 7.54, 31.32], [4.07, 7.97, 30.05], [-5.11, 7.51, 28.8], [-2.6, 9.34, 39.04], [0.88, 1.72, 37.74], [-2.6, 9.33, 36.5], [0.88, 1.72, 35.19], [-2.6, 9.34, 33.9], [0.89, 1.73, 32.61], [-2.58, 9.33, 31.31], [0.88, 1.69, 30.06], [-2.63, 9.2, 28.75], [-0.07, 11.13, 39.04], [-2.29, 11.57, 37.74], [-0.07, 11.12, 36.5], [-2.29, 11.57, 35.19], [-0.07, 11.13, 33.9], [-2.29, 11.57, 32.59], [-0.08, 11.12, 31.23], [-2.32, 11.51, 29.96], [-0.01, 11.23, 28.58], [-3.23, 4.86, 39.04], [0.25, 13.37, 37.74], [-3.24, 4.86, 36.5], [0.25, 13.37, 35.19], [-3.24, 4.86, 33.9], [0.23, 13.35, 32.6], [-3.26, 4.86, 31.36], [0.22, 13.38, 30.06], [-3.26, 4.94, 28.83], [-0.7, 6.65, 39.04], [-2.92, 7.1, 37.74], [-0.7, 6.65, 36.5], [-2.92, 7.1, 35.19], [-0.7, 6.65, 33.9], [-2.92, 7.1, 32.62], [-0.69, 6.68, 31.3], [-2.92, 7.09, 30.09], [-0.73, 6.64, 28.78], [1.83, 8.44, 39.04], [-0.39, 8.89, 37.74], [1.83, 8.44, 36.5], [-0.39, 8.89, 35.19], [1.83, 8.44, 33.9], [-0.37, 8.9, 32.59], [1.84, 8.44, 31.28], [-0.35, 8.89, 29.98], [1.99, 8.52, 28.69], [-1.33, 2.17, 39.04], [2.15, 10.68, 37.74], [-1.34, 2.17, 36.5], [2.15, 10.68, 35.19], [-1.34, 2.17, 33.9], [2.14, 10.68, 32.6], [-1.34, 2.17, 31.32], [2.17, 10.72, 30.04], [-1.23, 2.18, 28.82]], "relaxed_positions_A": [[2.87, 4.61, 7.04], [-2.85, 11.08, 7.57], [-2.85, 9.26, 7.53], [2.85, 5.99, 8.35], [-0.0, 3.91, 8.93], [-4.13, 8.94, 8.87], [-1.57, 8.94, 8.87], [-1.53, 10.89, 8.81], [4.33, 7.19, 8.8], [1.53, 2.83, 8.8], [1.37, 7.19, 8.8], [-2.85, 9.22, 10.15], [0.0, 0.92, 9.86], [0.0, 7.0, 10.0], [-2.85, 11.1, 10.27], [2.85, 4.9, 10.31], [0.0, 5.15, 10.31], [-0.0, 1.97, 11.57], [-2.85, 7.97, 11.65], [-1.44, 13.13, 11.58], [1.44, 5.07, 11.58], [1.24, 6.94, 11.58], [1.56, 3.13, 11.61], [4.46, 6.94, 11.59], [-1.56, 11.2, 11.61], [0.0, 5.15, 12.85], [2.85, 4.92, 12.85], [-2.85, 11.08, 13.01], [0.0, 7.05, 13.01], [0.0, 0.89, 13.17], [-2.85, 9.18, 13.17], [2.85, 6.05, 14.44], [0.0, 4.03, 14.44], [-4.28, 9.07, 14.44], [-1.42, 9.07, 14.44], [-1.59, 10.97, 14.44], [4.44, 7.17, 14.44], [1.59, 2.91, 14.44], [1.26, 7.17, 14.44], [-2.85, 9.18, 15.7], [0.0, 0.89, 15.7], [0.0, 7.05, 15.86], [-2.85, 11.08, 15.86], [2.85, 4.92, 16.02], [0.0, 5.15, 16.02], [0.0, 2.02, 17.29], [-2.85, 8.06, 17.29], [-1.42, 13.1, 17.29], [1.42, 5.04, 17.29], [1.26, 6.94, 17.29], [1.59, 3.14, 17.29], [4.44, 6.94, 17.29], [-1.59, 11.2, 17.29], [0.0, 5.15, 18.55], [2.85, 4.92, 18.55], [-2.85, 11.08, 18.71], [0.0, 7.05, 18.71], [0.0, 0.89, 18.87], [-2.85, 9.18, 18.87], [2.85, 6.05, 20.14], [0.0, 4.03, 20.14], [-4.28, 9.07, 20.14], [-1.42, 9.07, 20.14], [-1.59, 10.97, 20.14], [4.44, 7.17, 20.14], [1.59, 2.91, 20.14], [1.26, 7.17, 20.14], [-2.85, 9.18, 21.4], [0.0, 0.89, 21.4], [0.0, 7.05, 21.56], [-2.85, 11.08, 21.56], [2.85, 4.92, 21.72], [0.0, 5.15, 21.72], [0.01, 2.04, 22.96], [-2.85, 7.99, 22.93], [-1.41, 13.11, 23.0], [1.41, 5.04, 23.0], [1.24, 6.91, 22.97], [1.59, 3.14, 22.97], [4.46, 6.93, 23.01], [-1.58, 11.21, 22.96], [-0.02, 5.07, 24.33], [2.85, 4.93, 24.24], [-2.84, 11.12, 24.35], [-0.05, 6.95, 24.49], [0.06, 1.04, 24.65], [-2.86, 9.23, 24.44], [2.87, 6.23, 25.71], [0.05, 4.06, 26.15], [-4.15, 9.07, 25.72], [-1.5, 9.02, 25.62], [-1.54, 10.91, 25.72], [4.4, 7.36, 25.76], [1.67, 2.9, 25.83], [1.28, 7.2, 25.65], [-2.73, 9.19, 27.07], [-2.67, 11.37, 27.11], [3.53, 5.09, 27.1], [-2.83, 4.61, 7.04], [2.85, 11.08, 7.57], [2.85, 9.26, 7.53], [-2.85, 5.99, 8.35], [-0.0, 11.97, 8.93], [1.57, 8.94, 8.87], [4.13, 8.94, 8.87], [-1.53, 2.83, 8.81], [-1.37, 7.19, 8.8], [1.53, 10.89, 8.8], [-4.33, 7.19, 8.8], [2.85, 9.22, 10.15], [0.0, 8.98, 9.86], [0.0, 15.06, 10.0], [2.85, 11.1, 10.27], [-2.85, 4.9, 10.31], [0.0, 13.21, 10.31], [-0.0, 10.03, 11.57], [2.85, 7.97, 11.65], [-1.44, 5.07, 11.58], [1.44, 13.13, 11.58], [-4.46, 6.94, 11.58], [1.56, 11.2, 11.61], [-1.24, 6.94, 11.59], [-1.56, 3.14, 11.61], [0.0, 13.21, 12.85], [-2.85, 4.92, 12.85], [2.85, 11.08, 13.01], [0.0, 15.11, 13.01], [0.0, 8.95, 13.17], [2.85, 9.18, 13.17], [-2.85, 6.05, 14.44], [0.0, 12.09, 14.44], [1.42, 9.07, 14.44], [4.28, 9.07, 14.44], [-1.59, 2.91, 14.44], [-1.26, 7.17, 14.44], [1.59, 10.97, 14.44], [-4.44, 7.17, 14.44], [2.85, 9.18, 15.7], [0.0, 8.95, 15.7], [0.0, 15.11, 15.86], [2.85, 11.08, 15.86], [-2.85, 4.92, 16.02], [0.0, 13.21, 16.02], [0.0, 10.08, 17.29], [2.85, 8.06, 17.29], [-1.42, 5.04, 17.29], [1.42, 13.1, 17.29], [-4.44, 6.94, 17.29], [1.59, 11.2, 17.29], [-1.26, 6.94, 17.29], [-1.59, 3.14, 17.29], [0.0, 13.21, 18.55], [-2.85, 4.92, 18.55], [2.85, 11.08, 18.71], [0.0, 15.11, 18.71], [0.0, 8.95, 18.87], [2.85, 9.18, 18.87], [-2.85, 6.05, 20.14], [0.0, 12.09, 20.14], [1.42, 9.07, 20.14], [4.28, 9.07, 20.14], [-1.59, 2.91, 20.14], [-1.26, 7.17, 20.14], [1.59, 10.97, 20.14], [-4.44, 7.17, 20.14], [2.85, 9.18, 21.4], [0.0, 8.95, 21.4], [0.0, 15.11, 21.56], [2.85, 11.08, 21.56], [-2.85, 4.92, 21.72], [0.0, 13.21, 21.72], [-0.0, 10.11, 22.95], [2.85, 7.96, 22.89], [-1.42, 5.03, 23.0], [1.42, 13.11, 23.01], [-4.45, 6.94, 23.01], [1.58, 11.21, 22.95], [-1.26, 6.91, 22.98], [-1.58, 3.14, 22.97], [0.01, 13.2, 24.36], [-2.85, 4.93, 24.26], [2.83, 11.12, 24.36], [0.03, 15.08, 24.55], [-0.04, 8.99, 24.56], [2.88, 9.21, 24.41], [-2.85, 6.11, 25.86], [0.02, 12.09, 26.08], [1.47, 8.96, 25.52], [4.24, 9.08, 25.61], [-1.64, 2.83, 25.85], [-1.35, 7.26, 25.73], [1.54, 10.86, 25.68], [-4.35, 7.3, 25.78], [2.42, 9.02, 27.07], [2.66, 10.97, 27.14], [-3.09, 4.74, 27.21], [1.22, 3.96, 39.09], [-1.0, 4.41, 37.79], [1.22, 3.96, 36.55], [-1.0, 4.41, 35.24], [1.21, 3.97, 33.95], [-0.99, 4.42, 32.64], [1.23, 3.97, 31.29], [-1.02, 4.45, 30.14], [0.96, 4.12, 28.61], [3.75, 5.75, 39.09], [1.53, 6.2, 37.79], [3.75, 5.75, 36.55], [1.53, 6.2, 35.24], [3.75, 5.76, 33.95], [1.53, 6.2, 32.63], [3.71, 5.73, 31.33], [1.57, 6.23, 30.03], [3.7, 5.57, 28.71], [-5.11, 7.55, 39.09], [4.07, 7.99, 37.79], [-5.12, 7.54, 36.55], [4.06, 7.99, 35.24], [-5.12, 7.55, 33.95], [4.07, 7.99, 32.63], [-5.1, 7.55, 31.33], [4.07, 7.96, 30.07], [-5.09, 7.56, 28.74], [-2.58, 9.34, 39.09], [0.9, 1.72, 37.79], [-2.58, 9.34, 36.55], [0.9, 1.72, 35.24], [-2.59, 9.34, 33.95], [0.9, 1.73, 32.64], [-2.55, 9.32, 31.35], [0.91, 1.7, 30.08], [-2.56, 9.2, 28.77], [-0.05, 11.13, 39.09], [-2.27, 11.58, 37.79], [-0.05, 11.13, 36.55], [-2.27, 11.58, 35.24], [-0.05, 11.13, 33.95], [-2.28, 11.57, 32.63], [-0.08, 11.13, 31.25], [-2.32, 11.48, 29.97], [0.01, 11.29, 28.56], [-3.21, 4.86, 39.09], [0.27, 13.37, 37.79], [-3.22, 4.86, 36.55], [0.26, 13.37, 35.24], [-3.22, 4.86, 33.95], [0.25, 13.37, 32.64], [-3.26, 4.87, 31.38], [0.2, 13.41, 30.07], [-3.29, 4.94, 28.84], [-0.68, 6.65, 39.09], [-2.9, 7.1, 37.79], [-0.68, 6.65, 36.55], [-2.9, 7.1, 35.24], [-0.69, 6.65, 33.95], [-2.9, 7.1, 32.65], [-0.66, 6.68, 31.3], [-2.89, 7.09, 30.12], [-0.65, 6.62, 28.68], [1.85, 8.44, 39.09], [-0.37, 8.89, 37.79], [1.85, 8.44, 36.55], [-0.37, 8.89, 35.24], [1.85, 8.44, 33.95], [-0.36, 8.89, 32.62], [1.87, 8.46, 31.32], [-0.3, 8.88, 29.99], [1.98, 8.59, 28.7], [-1.31, 2.17, 39.09], [2.17, 10.68, 37.79], [-1.32, 2.17, 36.55], [2.16, 10.68, 35.24], [-1.32, 2.17, 33.95], [2.16, 10.69, 32.64], [-1.33, 2.17, 31.32], [2.17, 10.75, 30.02], [-1.19, 2.18, 28.79]], "largest_force_eV_per_A": 0.069}, "notes_on_the_results": {"warnings": ["ZnAl₂O₄'s bare levels, and so the dipole, are those of its partly filled plane, and may be far from a real surface's. So may the line-up, where the crystals hardly bond."]}, "run_times": ["structure search with the learned potential PET-MAD and D3 (277 atoms): 634 s on 16 vCPUs (Intel Xeon).", "r²SCAN+rVV10 potentials and edges of a bulk crystal in our DFT code (14 atoms): 7 s on 16 vCPUs (AMD EPYC).", "HSE06 band edges of a bulk crystal in our DFT code (14 atoms): 9 s on 16 vCPUs (AMD EPYC).", "r²SCAN+rVV10 relaxation of a slab in our DFT code, 3 runs (81 to 277 atoms): 111 to 1,396 s each on 16 vCPUs (Intel Xeon).", "r²SCAN+rVV10 single point of a slab in our DFT code (277 atoms): 322 s on 60 vCPUs (Intel Xeon).", "r²SCAN+rVV10 single point of a slab in our DFT code, 2 runs (81 to 196 atoms): 81 to 352 s each on 16 vCPUs (Intel Xeon)."]}